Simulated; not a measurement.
{"formula": "Ac3CmZr4O14", "space_group": "R-3m", "property": "Bader charges", "method": {"name": "r²SCAN, with Bader's analysis of the density", "program": "our DFT code", "known_error": "In our tests on over 100 crystals, our DFT code's and VASP's mean charges of an element differed by 0.01 e in the median, and by about 0.3 e at most, in perchlorates, where our DFT code's match a calculation with all the electrons."}, "notes": ["A Bader charge is not an oxidation state: in a salt it's usually smaller, and in an alloy it also counts how the atoms share the space.", "Our own script averages the atoms' charges, and gives any maximum of the density on a bond between two like atoms of a non-metal or metalloid to those atoms.", "The values leave out spin–orbit coupling.", "The remaining notes are on the crystal's structure and ground state.", "Nearly all the compounds of Cm from which the hull is built are copies of like elements' compounds, so a missing competing phase is likelier than usual.", "The gap in r²SCAN is typically 20 to 30% too narrow, by our tests.", "With spin–orbit coupling a gap in r²SCAN is usually too narrow, so it needn't be nearer the real one than the gap without.", "r²SCAN can choose the wrong magnetic order, or give one to a crystal that really has none."], "caution": "The crystal's structure or ground state is in some doubt; see the notes after the results.", "values": {"mean_charges_e": {"Ac": 2.28, "Cm": 2.15, "Zr": 2.69, "O": -1.41}, "mean_basin_volumes_Å3": {"Ac": 20.9, "Cm": 17.8, "Zr": 10.3, "O": 14.6}}, "structure": {"cell": {"a": 7.728, "c": 18.924}, "sites": [["Ac", "9d", 0.5, 0, 0.5], ["Cm", "3a", 0, 0, 0], ["Zr", "3b", 0, 0, 0.5], ["Zr", "9e", 0.5, 0, 0], ["O", "6c", 0, 0, 0.1191], ["O", "18h", 0.1358, 0.8642, 0.4429], ["O", "18h", 0.1371, 0.8629, 0.6921]], "relaxed_in": "r²SCAN", "starting_structure": "a guess, made by putting other elements into another crystal's structure, with its cell estimated from like compounds, by learned potentials and a fit to DFT's volumes"}, "ground_state": {"method": "r²SCAN", "program": "our DFT code", "energy_above_hull_meV_per_atom": 2, "magnetic_order": "ferromagnetic", "kind_of_order_is_decided_in_this_method": false}, "notes_on_the_results": {"notes": ["The remaining notes are on the crystal's structure and ground state.", "The magnetic order is undecided, since the lowest states are too close to rank with confidence. The spins lie 7.7 Å or more apart and hardly couple, so they would be paramagnetic at all but the lowest temperatures.", "The gap depends on the order: in r²SCAN and on the same k-points, another state, with opposed spins and no net moment, has a gap that is 0.06 eV wider."]}, "run_times": {"this_property": ["Our DFT code, r²SCAN single point with Bader charges (22 atoms, 128 k-points, spin-polarised): 51 s on 16 vCPUs (Intel Xeon)."]}}